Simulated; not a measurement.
{"property": "how strain changes a point defect's energies", "host": "silicon", "formula": "Si", "defect": "Te on a site of Si paired with Te on a site of Si", "symbol": "Te_Si–Te_Si", "method": "Plane-wave PAW DFT, in a supercell of 256 sites with one k-point away from Γ, Gaussian smearing of 0.01 eV and no symmetry, at 0 K and without vibrations, dispersion or spin–orbit coupling. Each charge starts from its own lowest site, structure and spin, which a search of many sites, rebonded shapes and random moves had found in r²SCAN and HSE06, without strain and with an older build. HSE06 relaxed the atoms to 0.005 eV/Å without strain, and to 0.01 at each strain of the series. DD-r²SCAN and r²SCAN each moved the atoms again, without strain. Each method has its own lattice and elastic constants, and its cutoff's middle is 390 eV in HSE06, 450 eV in DD-r²SCAN and 450 eV in r²SCAN. DD-r²SCAN is a dielectric-dependent global hybrid on r²SCAN, whose 8.5% of exact exchange is the inverse of r²SCAN's optical permittivity. G₀W₀ gives only the slope of the host's gap, on r²SCAN's orbitals and lattice and among 6×6×6 k-points, and warned that its gap or screening isn't converged. Each relaxed cell was searched for lower electronic states, with an open shell's net spin held. A strained one starts from the unstrained structure and magnetic order, so another form may come lower under strain. Dipoles come from the stress less the perfect supercell's, averaged over the defect's own symmetry. Charged formation energies have Kumagai and Oba's correction, with r²SCAN's static permittivity and its slope in the strain. Their dipoles take the band edge's own slope, in place of the program's estimated offset.", "known_error": "Against measurements, and as a share of their mean size, HSE06 missed the volumes of 12 dopants in Si, Ge, GaAs and diamond by 20% on average, the pressure shifts of 16 levels in Si, Ge, GaAs and InP by 19%, and the traceless dipoles of 6 defects in Si and diamond by 26%, with every clear sign right. Most of those levels' shifts are largely the band's own. No other host was checked, and so no oxide or nitride.", "definitions": "Strain and stress are positive in tension. The conventional cell's a lies along x and its b in the plane of x and y, and tensors are listed as xx, yy, zz, yz, xz and xy. The elastic dipole is minus the formation energy's slope in the strain, with the atoms' chemical potentials fixed. The relaxation volume is that energy's slope in the pressure, where 1 Å³ is 6.24 meV/GPa. It's the crystal's change of volume at a fixed number of sites. An atom's listed neighbours are only its nearest, and may leave out bonds that are over about a tenth longer. A charged defect's values depend on where its electrons go, and have the Fermi level tied to the valence band's top unless they name the conduction band. Where a strain splits either edge, dipoles and slopes take its mean, while the series takes the highest valence state and the lowest conduction one. Under biaxial strain the crystal is a film on the named plane with a free face, and under uniaxial stress a bar along the named direction with free sides, both by linear elasticity. Slopes are for the printed orientation under each equivalent plane or direction. The series takes at each sign the one that lowers the energy most, as if the defect could turn. Each charge is oriented and turned by itself, so the difference of two charges' printed slopes needn't be a level's.", "notes": [], "host_crystal": {"space_group": "Fd-3m", "a_b_c_Å": {"HSE06": [5.439, 5.439, 5.439], "DD-r²SCAN": [5.438, 5.438, 5.438], "r²SCAN": [5.444, 5.444, 5.444]}, "volume_per_atom_Å3": {"HSE06": 20.11, "DD-r²SCAN": 20.1, "r²SCAN": 20.17}, "bulk_modulus_GPa": {"HSE06": 98, "DD-r²SCAN": 99, "r²SCAN": 97}, "elastic_constants_in_HSE06_GPa": {"C11": 169, "C12": 63, "C44": 81}, "band_gap_eV": {"HSE06": 1.14, "DD-r²SCAN": 1.13, "r²SCAN": 0.77}, "gap_under_pressure_meV_per_GPa": {"HSE06": -17.8, "DD-r²SCAN": -17.0, "r²SCAN": -17.7, "G₀W₀": -15.4}, "dipole_to_add_per_unit_charge_for_the_conduction_band_in_HSE06_eV": [-1.7, -1.7, -1.7, 0.0, 0.0, 0.0]}, "states": [{"charge": 2, "net_spin_μB": 0, "structure_in_HSE06": {"point_group_within_0.04_Å": "3m", "in_words": "One Te has 3 Si at 2.57 Å, and lies on a site of Si, which in the perfect crystal has 4 neighbours at a mean 2.35 Å. One Te has 3 Si at 2.54 Å, and lies 1.03 Å from a site of Si, which in the perfect crystal has 4 neighbours at a mean 2.35 Å. The host's other largest moves are Si by 0.34 Å, Si by 0.34 Å and Si by 0.34 Å.", "nearest_atoms_Å": ["Te -0.98 0.98 0.98", "Te 0.98 -0.98 -0.98", "Si 1.95 1.16 -1.95", "Si 1.95 -1.95 1.16", "Si -1.16 -1.95 -1.95", "Si -2.48 -0.47 2.48", "Si -2.48 2.48 -0.47", "Si 0.47 2.48 2.48"]}, "Bader_charges_and_volumes_in_HSE06": "Te -0.70 e and 35.2 Å³; Te -0.75 e and 31.6 Å³", "elastic_dipole_eV": {"HSE06": [15.9, 15.9, 15.9, 2.3, -2.3, -2.3], "DD-r²SCAN": [16.4, 16.4, 16.4, 2.4, -2.4, -2.4], "r²SCAN": [16.3, 16.3, 16.3, 2.3, -2.3, -2.3]}, "relaxation_volume_Å3": {"HSE06": 26.0, "DD-r²SCAN": 26.6, "r²SCAN": 27.0}, "relaxation_volume_with_the_Fermi_level_at_the_conduction_band_Å3": {"HSE06": 20.3, "DD-r²SCAN": 21.2, "r²SCAN": 21.3}, "slopes_of_the_formation_energy": {"meV_per_%_of_biaxial_strain": {"(0 0 1), (0 1 0), (1 0 0)": {"HSE06": -200, "DD-r²SCAN": -208, "r²SCAN": -207}}, "meV_per_%_of_strain_under_uniaxial_stress": {"[1 1 0], [1 0 1], [0 1 -1]": {"HSE06": -69, "DD-r²SCAN": -72, "r²SCAN": -73}, "[1 -1 0], [1 0 -1], [0 1 1]": {"HSE06": -117, "DD-r²SCAN": -123, "r²SCAN": -121}}}}, {"charge": 1, "net_spin_μB": 1, "structure_in_HSE06": {"point_group_within_0.04_Å": "3m", "in_words": "One Te has 3 Si at 2.57 Å, and lies 0.94 Å from a site of Si, which in the perfect crystal has 4 neighbours at a mean 2.35 Å. One Te has 3 Si at 2.56 Å, and lies on a site of Si, which in the perfect crystal has 4 neighbours at a mean 2.35 Å. The host's other largest moves are Si by 0.38 Å, Si by 0.37 Å and Si by 0.37 Å.", "nearest_atoms_Å": ["Te -0.97 0.97 0.97", "Te 0.97 -0.97 -0.97", "Si 0.51 2.45 2.45", "Si -1.15 -2.00 -2.00", "Si 2.00 1.15 -2.00", "Si -2.45 2.45 -0.51", "Si 2.00 -2.00 1.15", "Si -2.45 -0.51 2.45"]}, "Bader_charges_and_volumes_in_HSE06": "Te -0.64 e and 31.6 Å³; Te -0.70 e and 34.9 Å³", "elastic_dipole_eV": {"HSE06": [14.8, 14.8, 14.8, 1.4, -1.4, -1.4], "DD-r²SCAN": [15.4, 15.4, 15.4, 1.5, -1.5, -1.5], "r²SCAN": [15.2, 15.2, 15.2, 1.4, -1.4, -1.4]}, "relaxation_volume_Å3": {"HSE06": 24.2, "DD-r²SCAN": 25.0, "r²SCAN": 25.2}, "relaxation_volume_with_the_Fermi_level_at_the_conduction_band_Å3": {"HSE06": 21.3, "DD-r²SCAN": 22.3, "r²SCAN": 22.4}, "slopes_of_the_formation_energy": {"meV_per_%_of_biaxial_strain": {"(0 0 1), (0 1 0), (1 0 0)": {"HSE06": -186, "DD-r²SCAN": -196, "r²SCAN": -193}}, "meV_per_%_of_strain_under_uniaxial_stress": {"[1 1 0], [1 0 1], [0 1 -1]": {"HSE06": -72, "DD-r²SCAN": -76, "r²SCAN": -75}, "[1 -1 0], [1 0 -1], [0 1 1]": {"HSE06": -102, "DD-r²SCAN": -107, "r²SCAN": -106}}}}, {"charge": 0, "net_spin_μB": 0, "structure_in_HSE06": {"point_group_within_0.04_Å": "3m", "in_words": "One Te has 3 Si at 2.56 Å, and lies on a site of Si, which in the perfect crystal has 4 neighbours at a mean 2.35 Å. One Te has 3 Si at 2.59 Å, and lies 0.87 Å from a site of Si, which in the perfect crystal has 4 neighbours at a mean 2.35 Å. The host's other largest moves are Si by 0.40 Å, Si by 0.40 Å and Si by 0.39 Å.", "nearest_atoms_Å": ["Te -0.96 0.96 0.96", "Te 0.96 -0.96 -0.96", "Si -2.42 -0.56 2.42", "Si -2.42 2.42 -0.56", "Si 0.56 2.42 2.42", "Si 2.05 1.13 -2.05", "Si 2.05 -2.05 1.13", "Si -1.13 -2.05 -2.05"]}, "Bader_charges_and_volumes_in_HSE06": "Te -0.69 e and 34.7 Å³; Te -0.59 e and 31.7 Å³", "elastic_dipole_eV": {"HSE06": [13.5, 13.5, 13.5, 0.1, -0.1, -0.1], "DD-r²SCAN": [14.2, 14.2, 14.2, 0.1, -0.1, -0.1], "r²SCAN": [13.9, 13.9, 13.9, 0.1, -0.1, -0.1]}, "relaxation_volume_Å3": {"HSE06": 22.0, "DD-r²SCAN": 22.9, "r²SCAN": 23.1}, "slopes_of_the_formation_energy": {"meV_per_%_of_biaxial_strain": {"(0 0 1), (0 1 0), (1 0 0)": {"HSE06": -169, "DD-r²SCAN": -179, "r²SCAN": -177}}, "meV_per_%_of_strain_under_uniaxial_stress": {"[1 1 0], [1 0 1], [0 1 -1]": {"HSE06": -78, "DD-r²SCAN": -83, "r²SCAN": -81}, "[1 -1 0], [1 0 -1], [0 1 1]": {"HSE06": -81, "DD-r²SCAN": -85, "r²SCAN": -84}}}}], "levels": [{"transition": "(+2/+1)", "above_the_valence_band_eV": {"HSE06": 0.81, "DD-r²SCAN": 0.72, "r²SCAN": 0.47}, "growth_of_its_distance_from_the_valence_band_meV_per_GPa": {"HSE06": -11, "DD-r²SCAN": -10, "r²SCAN": -11}, "growth_of_its_distance_from_the_conduction_band_meV_per_GPa": {"HSE06": -7, "DD-r²SCAN": -7, "r²SCAN": -7}}, {"transition": "(+1/0)", "above_the_valence_band_eV": {"HSE06": 1.05, "DD-r²SCAN": 0.99, "r²SCAN": 0.72}, "growth_of_its_distance_from_the_valence_band_meV_per_GPa": {"HSE06": -13, "DD-r²SCAN": -13, "r²SCAN": -13}, "growth_of_its_distance_from_the_conduction_band_meV_per_GPa": {"HSE06": -4, "DD-r²SCAN": -4, "r²SCAN": -4}}], "agreement_of_the_methods": "Each of the defect's volumes and slopes has 3 methods. Of the 18 that aren't close to zero, they agree on every sign, and their range is a median 5% of the largest size. They agree on the order of the charges' volumes.", "series_in_HSE06": {"hydrostatic_pressure": {"volume_change_%": [-1.5, 0.0, 1.5], "pressure_GPa": [1.52, 0.0, -1.42], "band_gap_eV": [1.109, 1.136, 1.162], "charge_+2": {"change_in_formation_energy_meV": [241, 0, -236], "the_same_at_the_conduction_band_meV": [187, 0, -185], "mean_distance_from_Te_to_its_3_nearest_Si_Å": [2.545, 2.555, 2.564]}, "charge_+1": {"change_in_formation_energy_meV": [224, 0, -221], "the_same_at_the_conduction_band_meV": [197, 0, -195], "mean_distance_from_Te_to_its_3_nearest_Si_Å": [2.557, 2.567, 2.578]}, "charge_0": {"change_in_formation_energy_meV": [203, 0, -201], "mean_distance_from_Te_to_its_3_nearest_Si_Å": [2.567, 2.577, 2.588]}, "(+2/+1)_above_the_valence_band_eV": [0.794, 0.811, 0.826], "(+1/0)_above_the_valence_band_eV": [1.034, 1.055, 1.075]}, "biaxial_strain_on_(0 0 1)_unless_another_is_named": {"strain_%": [-2.0, -1.0, 0.0, 1.0, 2.0], "stress_GPa": [-3.92, -1.9, 0.0, 1.8, 3.49], "volume_change_per_unit_strain": 1.26, "band_gap_eV": [0.89, 1.015, 1.136, 0.965, 0.799], "rise_of_the_valence_top_beyond_its_mean_slope_meV": [97, 46, 0, 86, 169], "what_spin–orbit_coupling_would_add_to_that_rise_meV": [0, 0, 0, -14, -16], "charge_+2": {"change_in_formation_energy_meV": [570, 286, 0, -34, -84], "the_same_at_the_conduction_band_meV": [78, 44, 0, -376, -758], "mean_distance_from_Te_to_its_3_nearest_Si_Å": [2.538, 2.546, 2.555, 2.563, 2.572]}, "charge_+1": {"change_in_formation_energy_meV": [402, 214, 0, -121, -282], "the_same_at_the_conduction_band_meV": [156, 93, 0, -292, -619], "mean_distance_from_Te_to_its_3_nearest_Si_Å": [2.549, 2.558, 2.567, 2.575, 2.582]}, "charge_0": {"change_in_formation_energy_meV": [224, 136, 0, -209, -487], "mean_distance_from_Te_to_its_3_nearest_Si_Å": [2.557, 2.567, 2.577, 2.583, 2.587]}, "(+2/+1)_above_the_valence_band_eV": [0.642, 0.738, 0.811, 0.724, 0.612], "(+1/0)_above_the_valence_band_eV": [0.877, 0.977, 1.055, 0.967, 0.849], "notes": ["At +1% and +2%, (+1/0) lies in the conduction band, so the charge 0 isn't stable in the gap there, though the supercell holds it."]}, "uniaxial_stress_along_[1 1 0]_unless_another_is_named": {"strain_%": [-1.0, 0.0, 1.0], "stress_GPa": [-1.76, 0.0, 1.7], "volume_change_per_unit_strain": 0.59, "band_gap_eV": [1.027, 1.136, 1.048], "rise_of_the_valence_top_beyond_its_mean_slope_meV": [74, 0, 40], "what_spin–orbit_coupling_would_add_to_that_rise_meV": [-13, 0, -5], "charge_+2": {"direction": ["[1 1 0]", null, "[1 -1 0]"], "change_in_formation_energy_meV": [214, 0, -43], "the_same_at_the_conduction_band_meV": [-4, 0, -219], "mean_distance_from_Te_to_its_3_nearest_Si_Å": [2.548, 2.555, 2.556]}, "charge_+1": {"direction": ["[1 1 0]", null, "[1 -1 0]"], "change_in_formation_energy_meV": [135, 0, -71], "the_same_at_the_conduction_band_meV": [26, 0, -159], "mean_distance_from_Te_to_its_3_nearest_Si_Å": [2.562, 2.567, 2.57]}, "charge_0": {"direction": ["[1 1 0]", null, "[1 -1 0]"], "change_in_formation_energy_meV": [55, 0, -94], "mean_distance_from_Te_to_its_3_nearest_Si_Å": [2.571, 2.577, 2.582]}, "(+2/+1)_above_the_valence_band_eV": [0.732, 0.811, 0.783], "(+1/0)_above_the_valence_band_eV": [0.975, 1.055, 1.031]}}, "run_times": ["HSE06 relaxation and search for lower states of the perfect supercell, in the DFT code (256 atoms): 30 s on one H200.", "HSE06 relaxation and search for lower states, in the DFT code, 3 runs (256 atoms): 42 to 53 s each on one H100.", "HSE06 relaxations and searches for lower states under strain of the perfect supercell, in the DFT code, 2 runs (256 atoms): 59 to 105 s each on one H100.", "HSE06 relaxations and searches for lower states under strain of the perfect supercell, in the DFT code, 2 runs (256 atoms): 61 to 65 s each on one H200.", "HSE06 relaxations and searches for lower states under strain, in the DFT code, 3 runs (256 atoms): 274 to 296 s each on one H100.", "DD-r²SCAN relaxation and search for lower states of the perfect supercell, in the DFT code (256 atoms): 47 s on one H200.", "DD-r²SCAN relaxation and search for lower states, in the DFT code, 3 runs (256 atoms): 56 to 96 s each on one H100.", "r²SCAN relaxation and search for lower states of the perfect supercell, in the DFT code (256 atoms): 158 s on 16 vCPUs (AMD EPYC).", "r²SCAN relaxation and search for lower states, in the DFT code, 3 runs (256 atoms): 276 to 1,052 s each on 16 vCPUs (AMD EPYC 9755)."]}